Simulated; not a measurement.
{"material": "I-42m Cu₂HgSiTe₄(001) on Pm-3m SrTiO₃(100)", "family": "junctions of semiconductors and insulators", "design": {"substrate": "SrTiO3", "film": "Cu2HgSiTe4", "fit": 1}, "method": "One abrupt interface between two stoichiometric slabs in vacuum, at 0 K, with the film strained to the substrate. Indices are on the axes of each space group's standard setting. Each crystal was relaxed beforehand in r²SCAN+rVV10 in VASP. The learned potential PET-MAD ranked its faces and endings, and with D3 chose the arrangement, and but for magnetic metals and some other magnets set the film's thinning and inner displacements and each slab's far face, which DFT holds as they are. r²SCAN+rVV10 in our DFT code (PAW, 480 eV, dipole correction) relaxed up to 6 Å on each side of the interface, and the same atoms of each slab alone, for up to three pairs of endings. The values are those of the pair with the highest work of separation less the cost of its two cuts, which is the potential's less what the bare slabs gain in DFT. Band edges are those of the unstrained bulk crystals in HSE06, plus any spin–orbit shift from r²SCAN in VASP, lined up by the atoms' potentials in each slab's middle, and followed to the interface along any field there.", "check_against_measurements": {"summary": "The valence offsets were compared with published measurements on 103 pairs, whatever face was measured, and the conduction offsets on 40, many of them derived from measured gaps. They were 0.91 and 0.93 eV off (root mean square). Half of the valence offsets were within 0.38 eV, but 19 missed by over 1 eV, and the worst by 3.9 eV. Sorted afterwards, those with a face that is said to be made neutral by a partly filled plane, or with a warning of a field, did no better than predicting no change, and those with a gap of over 6 eV were about 1.2 eV off. The work and the dipole are unchecked. About a fifth of the library was added after this comparison: most of its magnets, ordered alloys and semimetals, every crystal of over 24 atoms, and those with Pr, Nd or a noble gas.", "properties": {"valence offset": {"bar": "missed, with a mean error in a change of 0.92 eV, against a bar of 0.35 and 1.76 for predicting no change", "least_change_taken_as_resolved": "0.95 eV"}, "conduction offset": {"bar": "missed, with a mean error in a change of 0.70 eV, against a bar of 0.35 and 1.42 for predicting no change", "least_change_taken_as_resolved": "0.95 eV"}}}, "warnings": ["Spin–orbit coupling may close or invert Cu₂HgSiTe₄'s gap, which these edges don't allow for, so they may be out by a few tenths of an eV.", "Nothing tests how far the two crystals would react in time, or whether this interface could be grown. Other faces, endings or oxygen contents can give very different values."], "caution": "Some of these results are doubtful; see the notes after them.", "substrate": {"formula": "SrTiO3", "space_group": "Pm-3m", "lattice_lengths_A": [3.902, 3.902, 3.902], "face": "(100)", "cells_in_the_ending": 1, "outer_planes_before_relaxing": "SrO, TiO₂ at 2.0 Å", "on_the_relaxed_bare_face": "each element's outermost atom lies at a depth of 0.0 Å for O, 0.2 Å for Sr and 1.9 Å for Ti", "hse06_gap_eV": 3.34, "r2scan_rvv10_gap_without_spin_orbit_coupling_eV": 2.27, "spin_orbit_coupling_included": true, "bare_ionisation_energy_eV": 4.59, "bare_electron_affinity_eV": 1.25}, "film": {"formula": "Cu2HgSiTe4", "space_group": "I-42m", "lattice_lengths_A": [6.121, 6.121, 11.793], "face": "(001)", "cells_in_the_ending": 1, "outer_planes_before_relaxing": "Cu, Te₂ at 1.4 Å, HgSi at 2.9 Å (the cut goes through a plane of Cu₂, and leaves it partly filled, with Cu)", "on_the_relaxed_bare_face": "each element's outermost atom lies at a depth of 0.0 Å for Cu, 0.0 Å for Te, 1.6 Å for Hg and 1.7 Å for Si", "note": "The lattice lengths are the unstrained crystal's, and the bare levels the strained film's.", "hse06_gap_eV": 0.69, "r2scan_rvv10_gap_without_spin_orbit_coupling_eV": 0.3, "spin_orbit_coupling_included": true, "bare_ionisation_energy_eV": 4.81, "bare_electron_affinity_eV": 4.12}, "fit": "2 cells of Cu₂HgSiTe₄(001) on 5 of SrTiO₃(100), with [110] along [012], in 76.1 Å² and 189 atoms; the film is strained by +0.8% and +0.8% in the plane and −1.0% along its normal", "values": {"valence_offset_eV": 1.7, "conduction_offset_eV": -0.94, "work_of_separation_J_per_m2": 0.65, "shortest_distance_across_A": 1.92, "interface_dipole_eV": 1.92, "alignment": "straddling (type I), with the lower conduction edge in Cu₂HgSiTe₄ and the higher valence edge in Cu₂HgSiTe₄"}, "standard_errors": {}, "definitions": {"valence_offset_eV": "The film's valence edge less the substrate's.", "conduction_offset_eV": "The film's conduction edge less the substrate's.", "work_of_separation_J_per_m2": "The energy to part the interface into two relaxed slabs, with the film still strained.", "shortest_distance_across_A": "The shortest distance between an atom of the substrate and one of the film.", "interface_dipole_eV": "How far joining raises the film's levels against the substrate's, from where a common vacuum level puts them."}, "search": ["the learned potential PET-MAD, with D3's dispersion, relaxed 32 placings of 2 pairs of endings, and has a work of separation of 0.67 J/m² for this one", "SrTiO₃ ends, before relaxing and in one cell of its face, in SrO, TiO₂ at 2.0 Å", "Cu₂HgSiTe₄ ends, before relaxing and in one cell of its face, in Cu, Te₂ at 1.4 Å, HgSi at 2.9 Å (the cut goes through a plane of Cu₂, and leaves it partly filled, with Cu)"], "other_endings": ["in the same DFT with SrTiO₃ ending in TiO₂, SrO at 2.0 Å, which ranks 0.04 J/m² behind: valence offset +2.70 eV, conduction offset +0.06 eV, dipole +0.34 eV and work of separation 0.61 J/m², with a bare ionisation energy of 7.16 eV for SrTiO₃ and Cu–O nearest across (its joined cell's furthest atom, of Cu, moved 0.42 Å; less sure, for a rearranged bare slab)"], "bonding": "shortest distance across 1.92 Å (Cu–O, the film's atom first); contacts within 1.17 times their covalent radii and 0.7 Å of both atoms' shortest: Cu–O 2.6 per nm² at 1.92 Å, Te–Sr 5.3 per nm² at 3.34–3.57 Å", "structure": {"cell_A": [[3.902, 7.804, 0.0], [-7.804, 3.902, 0.0], [0.0, 0.0, 56.0]], "symbols": "Ti O O Sr O Ti O O Sr O Ti O O Sr O Ti O O Sr O Ti O O Sr O Ti O O Sr O Ti O O Sr O Ti O O Sr O Ti O O Sr O Ti O O Sr O Ti O O Sr O Ti O O Sr O Ti O O Sr O Ti O O Sr O Ti O O Sr O Ti O O Sr O Ti O O Sr O Ti O O Sr O Ti O O Sr O Ti O O Sr O Ti O O Sr O Ti O O Sr O Ti O O Sr O Ti O O Sr O Ti O O Sr O Cu Te Te Hg Si Te Te Cu Cu Te Te Hg Si Te Te Cu Cu Te Te Hg Si Te Te Cu Cu Te Te Hg Si Te Te Cu Cu Te Te Hg Si Te Te Cu Cu Te Te Hg Si Te Te Cu Cu Te Te Hg Si Te Te Cu Cu Te Te Hg Si Te Te Cu", "substrate_atoms": 125, "positions_from_the_learned_potential_A": [[-2.01, 5.81, 7.52], [-3.86, 5.88, 7.43], [-1.91, 3.94, 7.42], [-3.94, 3.89, 9.26], [-1.93, 5.86, 9.36], [-1.99, 5.85, 11.33], [-3.88, 5.85, 11.31], [-1.92, 3.9, 11.31], [-3.9, 3.9, 13.25], [-1.95, 5.85, 13.25], [-1.95, 5.85, 15.2], [-3.9, 5.85, 15.2], [-1.95, 3.9, 15.2], [-3.9, 3.9, 17.15], [-1.95, 5.85, 17.15], [-1.95, 5.85, 19.1], [-3.9, 5.85, 19.1], [-1.95, 3.9, 19.1], [-3.93, 3.9, 21.02], [-1.94, 5.85, 21.07], [-1.97, 5.85, 23.02], [-3.88, 5.85, 23.01], [-1.95, 3.9, 23.05], [-3.95, 3.87, 24.8], [-1.9, 5.84, 25.03], [-2.01, 9.71, 7.52], [-3.86, 9.78, 7.43], [-1.91, 7.84, 7.42], [-3.94, 7.79, 9.26], [-1.93, 9.76, 9.36], [-1.99, 9.75, 11.33], [-3.88, 9.76, 11.31], [-1.92, 7.8, 11.31], [-3.9, 7.8, 13.25], [-1.95, 9.76, 13.25], [-1.95, 9.76, 15.2], [-3.9, 9.76, 15.2], [-1.95, 7.8, 15.2], [-3.9, 7.8, 17.15], [-1.95, 9.76, 17.15], [-1.95, 9.76, 19.1], [-3.9, 9.76, 19.1], [-1.95, 7.8, 19.1], [-3.93, 7.81, 21.01], [-1.92, 9.74, 21.02], [-1.97, 9.75, 23.03], [-3.9, 9.76, 22.9], [-1.95, 7.79, 23.03], [-3.98, 7.84, 24.77], [-2.04, 9.83, 24.88], [-5.91, 5.81, 7.52], [0.05, 1.98, 7.43], [-5.82, 3.94, 7.42], [3.87, 7.79, 9.26], [-5.83, 5.86, 9.36], [-5.9, 5.85, 11.33], [0.02, 1.95, 11.31], [-5.82, 3.9, 11.31], [0.0, 0.0, 13.25], [-5.85, 5.85, 13.25], [-5.85, 5.85, 15.2], [0.0, 1.95, 15.2], [-5.85, 3.9, 15.2], [0.0, 0.0, 17.15], [-5.85, 5.85, 17.15], [-5.85, 5.85, 19.1], [0.0, 1.95, 19.1], [-5.85, 3.9, 19.1], [-3.89, 11.7, 21.01], [-5.85, 5.85, 21.01], [-5.87, 5.85, 23.05], [-0.02, 1.95, 23.03], [-5.85, 3.91, 22.94], [-3.84, 11.66, 24.77], [-5.84, 5.86, 24.89], [1.89, 5.81, 7.52], [0.05, 5.88, 7.43], [-5.82, 7.84, 7.42], [-0.04, 3.89, 9.26], [1.97, 5.86, 9.36], [1.91, 5.85, 11.33], [0.02, 5.85, 11.31], [-5.82, 7.8, 11.31], [0.0, 3.9, 13.25], [1.95, 5.85, 13.25], [1.95, 5.85, 15.2], [0.0, 5.85, 15.2], [1.95, 3.9, 15.2], [0.0, 3.9, 17.15], [1.95, 5.85, 17.15], [1.95, 5.85, 19.1], [0.0, 5.85, 19.1], [1.95, 3.9, 19.1], [0.02, 3.9, 21.02], [1.92, 5.88, 21.02], [1.94, 5.86, 23.04], [0.0, 5.86, 23.03], [-5.85, 7.8, 22.94], [0.02, 3.93, 24.8], [2.06, 5.77, 24.89], [-2.01, 1.9, 7.52], [-3.86, 1.98, 7.43], [1.99, 7.84, 7.42], [-0.04, 7.79, 9.26], [-1.93, 1.96, 9.36], [-1.99, 1.95, 11.33], [-3.88, 1.95, 11.31], [1.98, 7.8, 11.31], [0.0, 7.8, 13.25], [-1.95, 1.95, 13.25], [-1.95, 1.95, 15.2], [-3.9, 1.95, 15.2], [1.95, 7.8, 15.2], [0.0, 7.8, 17.15], [-1.95, 1.95, 17.15], [-1.95, 1.95, 19.1], [-3.9, 1.95, 19.1], [1.95, 7.8, 19.1], [-0.01, 7.8, 21.02], [-1.95, 1.96, 21.07], [-1.95, 1.95, 23.02], [0.0, 9.75, 23.02], [1.96, 7.82, 23.04], [-0.02, 7.81, 24.79], [-2.0, 1.98, 25.04], [0.97, 4.83, 48.58], [-2.61, 2.05, 48.56], [-1.29, 5.68, 48.56], [0.0, 7.76, 47.07], [-3.9, 9.72, 46.91], [-2.09, 8.83, 45.36], [2.09, 6.72, 45.36], [-2.92, 6.79, 44.03], [-4.87, 2.89, 44.03], [-0.9, 5.98, 42.69], [-3.01, 1.74, 42.7], [-3.91, 9.72, 41.11], [-0.0, 7.77, 41.11], [1.78, 6.88, 39.52], [-1.78, 8.67, 39.53], [0.98, 4.84, 38.19], [-0.97, 0.94, 38.19], [-2.85, 2.08, 36.85], [-1.05, 5.64, 36.86], [-0.01, 7.77, 35.27], [-3.91, 9.72, 35.27], [-2.12, 8.83, 33.68], [2.12, 6.72, 33.69], [-2.92, 6.79, 32.35], [-4.87, 2.89, 32.35], [-0.89, 5.98, 31.05], [-3.01, 1.75, 31.06], [-3.92, 9.73, 29.24], [-0.01, 7.78, 29.49], [1.6, 6.82, 27.78], [-1.62, 8.76, 27.8], [-1.71, 1.3, 26.82], [-4.88, 2.88, 48.58], [-4.56, 7.9, 48.56], [-7.15, 3.73, 48.56], [-5.85, 5.81, 47.07], [-1.95, 3.87, 46.91], [-0.14, 2.98, 45.36], [-3.76, 4.76, 45.36], [-0.97, 0.94, 44.03], [0.98, 4.85, 44.03], [-6.75, 4.03, 42.69], [-4.96, 7.6, 42.7], [-1.96, 3.87, 41.11], [-5.86, 5.82, 41.11], [-4.07, 4.93, 39.52], [0.17, 2.82, 39.53], [-4.87, 2.89, 38.19], [-2.92, 6.8, 38.19], [-4.8, 7.94, 36.85], [-6.91, 3.69, 36.86], [-5.86, 5.82, 35.27], [-1.96, 3.87, 35.27], [-0.17, 2.98, 33.68], [-3.74, 4.77, 33.69], [-0.97, 0.94, 32.35], [0.98, 4.85, 32.35], [-6.76, 3.99, 30.98], [-4.95, 7.65, 30.98], [-1.94, 3.85, 29.48], [-5.85, 5.82, 29.46], [-4.03, 4.97, 27.92], [0.16, 2.78, 27.91], [-2.22, 6.49, 26.83]], "relaxed_positions_A": [[-2.01, 5.81, 7.52], [-3.86, 5.88, 7.43], [-1.91, 3.94, 7.42], [-3.94, 3.89, 9.26], [-1.93, 5.86, 9.36], [-1.99, 5.85, 11.33], [-3.88, 5.85, 11.31], [-1.92, 3.9, 11.31], [-3.9, 3.9, 13.25], [-1.95, 5.85, 13.25], [-1.95, 5.85, 15.2], [-3.9, 5.85, 15.2], [-1.95, 3.9, 15.2], [-3.9, 3.9, 17.15], [-1.95, 5.85, 17.15], [-1.95, 5.85, 19.1], [-3.9, 5.85, 19.1], [-1.95, 3.9, 19.1], [-3.93, 3.9, 21.02], [-1.94, 5.84, 21.08], [-1.96, 5.85, 23.02], [-3.88, 5.86, 23.02], [-1.95, 3.9, 23.06], [-3.93, 3.88, 24.79], [-1.9, 5.83, 25.06], [-2.01, 9.71, 7.52], [-3.86, 9.78, 7.43], [-1.91, 7.84, 7.42], [-3.94, 7.79, 9.26], [-1.93, 9.76, 9.36], [-1.99, 9.75, 11.33], [-3.88, 9.76, 11.31], [-1.92, 7.8, 11.31], [-3.9, 7.8, 13.25], [-1.95, 9.76, 13.25], [-1.95, 9.76, 15.2], [-3.9, 9.76, 15.2], [-1.95, 7.8, 15.2], [-3.9, 7.8, 17.15], [-1.95, 9.76, 17.15], [-1.95, 9.76, 19.1], [-3.9, 9.76, 19.1], [-1.95, 7.8, 19.1], [-3.92, 7.81, 21.01], [-1.92, 9.73, 21.02], [-1.96, 9.75, 23.04], [-3.9, 9.75, 22.91], [-1.96, 7.79, 23.04], [-3.98, 7.84, 24.78], [-2.04, 9.82, 24.9], [-5.91, 5.81, 7.52], [0.05, 1.98, 7.43], [-5.82, 3.94, 7.42], [3.87, 7.79, 9.26], [-5.83, 5.86, 9.36], [-5.9, 5.85, 11.33], [0.02, 1.95, 11.31], [-5.82, 3.9, 11.31], [0.0, 0.0, 13.25], [-5.85, 5.85, 13.25], [-5.85, 5.85, 15.2], [0.0, 1.95, 15.2], [-5.85, 3.9, 15.2], [0.0, 0.0, 17.15], [-5.85, 5.85, 17.15], [-5.85, 5.85, 19.1], [0.0, 1.95, 19.1], [-5.85, 3.9, 19.1], [-3.89, 11.69, 21.01], [-5.85, 5.85, 21.02], [-5.86, 5.85, 23.05], [-0.02, 1.95, 23.03], [-5.85, 3.9, 22.94], [-3.83, 11.66, 24.78], [-5.85, 5.85, 24.89], [1.89, 5.81, 7.52], [0.05, 5.88, 7.43], [-5.82, 7.84, 7.42], [-0.04, 3.89, 9.26], [1.97, 5.86, 9.36], [1.91, 5.85, 11.33], [0.02, 5.85, 11.31], [-5.82, 7.8, 11.31], [0.0, 3.9, 13.25], [1.95, 5.85, 13.25], [1.95, 5.85, 15.2], [0.0, 5.85, 15.2], [1.95, 3.9, 15.2], [0.0, 3.9, 17.15], [1.95, 5.85, 17.15], [1.95, 5.85, 19.1], [0.0, 5.85, 19.1], [1.95, 3.9, 19.1], [0.03, 3.9, 21.02], [1.92, 5.88, 21.02], [1.95, 5.86, 23.04], [-0.0, 5.86, 23.03], [-5.86, 7.8, 22.94], [0.02, 3.92, 24.8], [2.05, 5.78, 24.9], [-2.01, 1.9, 7.52], [-3.86, 1.98, 7.43], [1.99, 7.84, 7.42], [-0.04, 7.79, 9.26], [-1.93, 1.96, 9.36], [-1.99, 1.95, 11.33], [-3.88, 1.95, 11.31], [1.98, 7.8, 11.31], [0.0, 7.8, 13.25], [-1.95, 1.95, 13.25], [-1.95, 1.95, 15.2], [-3.9, 1.95, 15.2], [1.95, 7.8, 15.2], [0.0, 7.8, 17.15], [-1.95, 1.95, 17.15], [-1.95, 1.95, 19.1], [-3.9, 1.95, 19.1], [1.95, 7.8, 19.1], [-0.0, 7.8, 21.01], [-1.96, 1.96, 21.08], [-1.95, 1.95, 23.02], [0.0, 9.75, 23.03], [1.96, 7.82, 23.04], [-0.0, 7.81, 24.81], [-2.01, 1.97, 25.06], [0.97, 4.85, 48.64], [-2.61, 2.07, 48.62], [-1.29, 5.7, 48.62], [-0.0, 7.78, 47.14], [-3.9, 9.74, 46.98], [-2.09, 8.85, 45.42], [2.09, 6.73, 45.43], [-2.92, 6.81, 44.09], [-4.88, 2.91, 44.1], [-0.9, 6.0, 42.76], [-3.01, 1.76, 42.76], [-3.91, 9.73, 41.18], [-0.01, 7.79, 41.17], [1.78, 6.9, 39.59], [-1.79, 8.69, 39.59], [0.98, 4.86, 38.26], [-0.97, 0.96, 38.26], [-2.85, 2.1, 36.92], [-1.06, 5.66, 36.93], [-0.01, 7.78, 35.34], [-3.91, 9.74, 35.34], [-2.12, 8.85, 33.75], [2.12, 6.74, 33.76], [-2.92, 6.81, 32.42], [-4.88, 2.91, 32.42], [-0.89, 5.99, 31.12], [-3.01, 1.77, 31.12], [-3.91, 9.74, 29.33], [-0.0, 7.79, 29.55], [1.65, 6.91, 27.84], [-1.66, 8.68, 27.85], [-1.64, 1.39, 26.85], [-4.88, 2.9, 48.64], [-4.56, 7.92, 48.62], [-7.15, 3.75, 48.62], [-5.85, 5.83, 47.14], [-1.95, 3.88, 46.98], [-0.14, 2.99, 45.42], [-3.76, 4.78, 45.43], [-0.97, 0.96, 44.09], [0.98, 4.86, 44.1], [-6.75, 4.05, 42.76], [-4.96, 7.61, 42.76], [-1.96, 3.88, 41.18], [-5.86, 5.84, 41.17], [-4.08, 4.94, 39.59], [0.16, 2.84, 39.59], [-4.87, 2.91, 38.26], [-2.92, 6.81, 38.26], [-4.8, 7.95, 36.92], [-6.91, 3.71, 36.93], [-5.86, 5.83, 35.34], [-1.96, 3.88, 35.34], [-0.17, 2.99, 33.75], [-3.74, 4.79, 33.76], [-0.97, 0.96, 32.42], [0.98, 4.86, 32.42], [-6.76, 4.01, 31.06], [-4.94, 7.66, 31.06], [-1.95, 3.88, 29.54], [-5.85, 5.84, 29.52], [-4.07, 4.92, 27.97], [0.18, 2.85, 27.96], [-2.27, 6.4, 26.85]], "largest_force_eV_per_A": 0.055}, "notes_on_the_results": {"known_limit": "Our DFT code often warns that a k-mesh, which is shifted off Γ, lacks the crystal's symmetry. For 107 bulk crystals with that warning, the HSE06 gaps were within 0.1 eV of VASP's. Its effect on the slabs is untested. ", "warnings": ["Cu₂HgSiTe₄'s bare levels, and so the dipole, are those of its partly filled plane, and may be far from a real surface's. So may the line-up, where the crystals hardly bond.", "Alone, the slab of Cu₂HgSiTe₄ has rearranged, moving an atom of Cu by 1.3 Å. Its bare levels are that slab's, and the work is measured against it."]}, "run_times": ["structure search with the learned potential PET-MAD and D3 (189 atoms): 511 s on 16 vCPUs (AMD EPYC).", "r²SCAN+rVV10 potentials and edges of a bulk crystal in our DFT code, 2 runs (5 to 8 atoms): 4 to 10 s each on 16 vCPUs (AMD EPYC).", "HSE06 band edges of a bulk crystal in our DFT code, 2 runs (5 to 8 atoms): 5 to 24 s each on 16 vCPUs (AMD EPYC, Intel Xeon).", "r²SCAN+rVV10 relaxation of a slab in our DFT code, 5 runs (64 to 189 atoms): 61 to 1,176 s each on 16 vCPUs (AMD EPYC, Intel Xeon).", "r²SCAN+rVV10 single point of a slab in our DFT code, 2 runs (189 atoms): 374 to 416 s each on 60 vCPUs (AMD EPYC).", "r²SCAN+rVV10 single point of a slab in our DFT code, 3 runs (64 to 125 atoms): 81 to 154 s each on 16 vCPUs (AMD EPYC)."]}